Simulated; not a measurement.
{"reaction": "GeCl4 + GeH2 → GeH2ClGeCl3", "what": "Insertion in the gas: GeH2 inserts into the Ge–Cl bond.", "about": "One reaction of two uncharged molecules in the gas. The first is a precursor for atomic layer or chemical vapour deposition, a fragment of one or the product of its earlier exchanges, and the other a co-reactant, etchant, by-product or radical that it may meet. Such reactions run where doses overlap, and are only analogues of those on a surface. The reaction was listed by rule, so the same pair may react faster in another way, and its molecules may never have been made. Each is taken as a monomer, though some, such as BH3 and many of Al's, dimerise. Formulas show which atoms are joined, and no multiple bonds.", "method": {"program": "PySCF 2.15.1, in Gaussian basis sets with density fitting. Elements beyond Kr have scalar-relativistic core potentials, and lighter ones no relativity.", "search": "The learned potential OrbMol-v2 searched each molecule's shapes, conformers and spins. It sought the path from random guesses with the bonds half made, and by drawing the free molecules together, and followed each saddle down on both sides. Isomers of one complex are taken to interconvert freely.", "structures": "The lowest few forms of each molecule and the lowest path's saddles were relaxed in ωB97X-D3(BJ), in def2-TZVP with def2-SVP on C and H. So were that path's intermediates, and the reactants' complex and the deepest one where the potential binds them by over 34 kJ/mol, in one whole spin. That functional also gave the harmonic vibrations (by finite differences), the dipoles, the Mayer bond orders and the Hirshfeld charges, whose free atoms are spherical, spin-restricted Hartree–Fock ones.", "energies": "Single points on those structures in def2-TZVPD, with no counterpoise correction. ωB97M-V is the main method, and each molecule has the spin that is lowest in it. Open shells are unrestricted, and so is a singlet saddle, pair's complex or molecule with a partly filled d shell, where ωB97X-D3(BJ) finds that lower. Those states were tested for stability only in that functional, from which the others start. The d⁰ molecules of Cr, Ru and Os were tested too, unless a doubt says otherwise, but are taken as open shells only where all four functionals prefer that by 8 kJ/mol or more, since exact exchange favours it. Other singlet molecules are restricted and untested. r²SCAN has no exact exchange, and usually puts barriers too low. Spin–orbit coupling is left out, but for the levels of free O, OH and halogen atoms, which are from separate first-order PBE0 runs in our DFT code.", "CCSD(T)": "On restricted Hartree–Fock orbitals with a frozen core, in def2-TZVPP, plus MP2's change on going to def2-QZVPP. It isn't extrapolated to a complete basis. Transition metals' outer s and p shells, and the d shells of Ga to Br and In to I, are correlated in these valence bases with no counterpoise correction, which overbinds their saddles and complexes (by up to 26 kJ/mol, or 39%, in a few tests in MP2).", "thermal_terms": "Ideal gases at 1 bar, of rigid rotors with unscaled harmonic vibrations, each in one conformer. The entropy of modes under about 100 cm⁻¹ is damped by Grimme's formula. All the methods share these terms.", "rates": "Transition-state theory from the free reactants over each saddle, with Eckart's tunnelling. That is in series with their meeting, as hard spheres 5 Å across, and with the products' parting, by detailed balance with such a meeting (or for a single product, with its falling apart at kT/h). They're forward rates, in the limit of high pressure, with any complex in a steady state. An error of 10 kJ/mol changes one eightfold at 300 °C. The shared entropies' error can be tenfold too, and isn't in the spread."}, "known_errors": ["Against measurements on small molecules, ωB97M-V missed three of our five marks. Its reaction enthalpies are off by 7 kJ/mol on average (8%) in 27 cases with no transition metal, which passed, and by 20 (24%) in 14 with one, which missed. Its 16 rates of abstraction are off threefold on average, which passed. Its 12 other rates are off twentyfold, and their changes between like cases by 106%, which missed. The worst are its only two of transition metals: Ti(NMe2)4 with NH3 is ten million times too slow, for no known reason, and Fe(CO)4 with H2, which changes spin, 20,000 times too fast. Its 20 activation energies are off by 7 kJ/mol (42%), which missed. In that order CCSD(T), which lacks that Ti case, is off by 6%, 16%, elevenfold, eightfold and 21%. Four more cases have no calculated rate. Nearly all the rates are of silanes and germanes, and none is of Mo, W, Ru, Rh or Ir, nor of an exchange between centres, a silylation, an addition to an oxo or a transfer of O.", "In 47 random cases with a rate, most of them small, a separate search from other random starts gave one over ten times higher in 1 (2%), by 300,000 times, and over ten times lower in 2.", "DFT refines only the potential's lowest saddle for a stage, unless that fails. "], "molecules": {"GeCl4": {"spin": "singlet", "reacting_bonds": ["Ge–Cl 2.11 Å, order 1.12"], "charges_e": ["Ge +0.42"], "dipole_D": 0.0, "symmetry_number": 12}, "GeH2": {"spin": "singlet", "dipole_D": 0.05, "symmetry_number": 2}, "GeH2ClGeCl3": {"spin": "singlet", "reacting_bonds": ["Ge–Ge 2.40 Å, order 0.82", "Ge–Cl 2.14 Å, order 1.04"], "charges_e": ["Ge +0.32", "Ge +0.29"], "dipole_D": 2.39, "symmetry_number": 1}}, "the_parted_bond_in_the_product": "Ge–Cl 3.60 Å, order 0.03", "reaction_enthalpy_at_298_K_kJ_mol": {"ωB97M-V": -191.8, "PW6B95-D3(BJ)": -198.9, "PBE0-D3(BJ)": -213.3, "r²SCAN-D4": -215.3, "CCSD(T)": -200.3, "range": "23.5 kJ/mol, 12% of their mean size", "signs": "agree"}, "of_which_zero_point_kJ_mol": 14.3, "reaction_entropy_at_298_K_J_mol_K": -136.2, "ωB97M-V_reaction_free_energy_at_1_bar_kJ_mol": {"100 °C": -140.1, "200 °C": -125.2, "300 °C": -110.3, "400 °C": -95.5}, "paths": [{"whole_spin": "singlet", "tries": 192, "path": "The lowest found. A lower one may exist.", "stages": [{"saddle_between": "the reactants' complex and the product, by descents in DFT", "imaginary_mode_cm-1": "88i", "enthalpy_over_the_free_reactants_at_298_K_kJ_mol": {"ωB97M-V": -5.2, "PW6B95-D3(BJ)": -14.7, "PBE0-D3(BJ)": -21.0, "r²SCAN-D4": -23.2, "CCSD(T)": -2.7, "range": "20.5 kJ/mol, 153% of their mean size", "signs": "agree"}, "of_which_zero_point_kJ_mol": 8.2, "entropy_at_298_K_J_mol_K": -147.1, "parting": ["Ge–Cl 2.19 Å, order 0.86"], "forming": ["Ge–Ge 2.88 Å, order 0.37", "Ge–Cl 2.58 Å, order 0.36"], "charge_on_the_first_reactants_atoms_e": 0.04, "structure_Å": "Cl 0.00 0.00 0.00; Ge 1.75 0.45 -1.10; Cl 3.28 -1.00 -1.19; Cl 2.64 2.01 0.06; Cl 1.42 1.58 -2.95; Ge 0.54 -0.81 -3.38; H 1.32 -0.95 -4.74; H -0.83 -0.29 -3.96"}]}], "rates": {"°C": [100, 200, 300, 400], "log10_rate_constant_cm3_per_molecule_and_s": {"ωB97M-V": [-13.4, -13.4, -13.4, -13.4], "PW6B95-D3(BJ)": [-12.1, -12.4, -12.6, -12.7], "PBE0-D3(BJ)": [-11.2, -11.7, -12.0, -12.2], "r²SCAN-D4": [-10.9, -11.5, -11.8, -12.0], "CCSD(T)": [-13.8, -13.7, -13.7, -13.6], "range": [2.9, 2.2, 1.9, 1.6]}, "ωB97M-V_log10_chance_per_collision": [-3.9, -4.0, -4.0, -4.0], "ωB97M-V_limited_at_300_°C_by": "a saddle", "ωB97M-V_tunnelling_factor_at_the_highest_saddle": [1.0, 1.0, 1.0, 1.0]}, "doubts": ["A single product has to lose its energy in collisions, so at a reactor's low pressure the rate can be far lower, or the product may fall apart in another way.", "Some of these results are doubtful; see the notes after them."], "notes_on_the_results": {"doubts": ["Its highest saddle lies below the free reactants in electronic energy, where transition-state theory overstates the rate. No barrier was sought on the way into the complex before it."]}, "run_times": ["search over shapes, conformers and spins, with the learned potential OrbMol-v2, 3 runs (3 to 8 atoms): 9 to 17 s each on 4 vCPUs (AMD EPYC, Intel Xeon).", "ωB97X-D3(BJ) relaxations and vibrations, and single points in four functionals, in PySCF, 2 runs (5 to 8 atoms): 176 to 929 s each on 8 vCPUs (AMD EPYC).", "ωB97X-D3(BJ) relaxations and vibrations, and single points in four functionals, in PySCF (3 atoms): 19 s on 4 vCPUs (AMD EPYC).", "search for a reaction's path, with the learned potential OrbMol-v2, 2 runs (8 atoms): 84 to 342 s each on 16 vCPUs (AMD EPYC, Intel Xeon).", "ωB97X-D3(BJ) saddle search and vibrations, and single points in four functionals, in PySCF (8 atoms): 1,856 s on 8 vCPUs (AMD EPYC).", "CCSD(T) in a triple-zeta basis, and MP2 in that and a quadruple-zeta one, in PySCF, 2 runs (8 atoms): 890 to 1,586 s each on 16 vCPUs (AMD EPYC, Intel Xeon).", "CCSD(T) in a triple-zeta basis, and MP2 in that and a quadruple-zeta one, in PySCF (5 atoms): 247 s on 8 vCPUs (AMD EPYC).", "CCSD(T) in a triple-zeta basis, and MP2 in that and a quadruple-zeta one, in PySCF (3 atoms): 7 s on 4 vCPUs (AMD EPYC)."]}